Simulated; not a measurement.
{"series": "Substitution in water of [OH2]->[Al:1](<-[OH2])(<-[OH2])([F])([F])[F:2], with 3 further water molecules", "what_changes": "the etchant", "about": "These values are gathered from the members' own records, and the series may have further members that aren't given here. A pair of members is compared in the methods that have both. The methods disagree on it if two put it in opposite orders, each by more than any stated margin, and it's otherwise too close to tell if one is within that margin. Signs are counted likewise. A percentage is null where the mean size is within the margin. Agreement between methods doesn't show that they're right.", "quantities": [{"quantity": "the free-energy barrier at 25 °C, in kJ/mol, as the largest rise from the separate reactants, their complex or an intermediate", "methods_and_checks": ["Each cluster is a free molecule, whose name gives the bond that breaks after a dash, or as atoms 1 and 2 of its SMILES, and one step's rate isn't a film's etch rate. The functionals' values are def2-TZVPD single points by PySCF 2.15.1, in SMD water unless another continuum is named, on B3LYP-D4's structures, which a learned potential proposed, and with B3LYP-D4's vibrations. Any CCSD(T) is Psi4 1.11's DLPNO, with MP2's correction to the basis limit and ωB97M-V's solvation. The separate reactants are the cluster alone, and the etchant with its waters, each at 1 mol/L but for water, which is pure. Every method's barrier is along the path whose top is the lowest found by ωB97M-V, though it may start from a minimum beside that path, and every method's highest free energy is on that same path, which needn't be the lowest by the other methods. These calculations missed their check against measurements. ωB97M-V's barriers are 13 kJ/mol (17%) off on average for molecules in water, and order 49 of 53 clearly different pairs rightly, but its differences are about as far off as the measured ones are large. Against films' etch rates it's 27 kJ/mol (30%) off for Si, Ge and their compounds, and 44 (54%) too low for metals' oxides. It orders only 24 of 35 clear pairs of films rightly, and wrongly makes nitride faster than silica in dilute HF, and Ge slower than Si in H₂O₂."], "members": [{"member": "HF", "note": "Binding first.", "ωB97M-V": 28.6, "PBE0-D3(BJ)": 36.8, "r²SCAN-D4": 33.1, "LC-ωPBE-D3(BJ)": 31.0, "CCSD(T)": 29.1, "ωB97M-V in C-PCM": 26.9}, {"member": "F⁻", "note": "Binding first.", "ωB97M-V": 45.7, "PBE0-D3(BJ)": 48.4, "r²SCAN-D4": 41.7, "LC-ωPBE-D3(BJ)": 42.3, "CCSD(T)": 51.1, "ωB97M-V in C-PCM": 46.5}], "agreement": {"margin": 4.0, "all methods": {"on_each_member's_sign": {"agree": 2, "disagree": 0}, "on_each_pair's_order": {"agree": 1, "disagree": 0}}, "PBE0-D3(BJ) against ωB97M-V": {"on_each_member's_sign": {"agree": 2, "disagree": 0}, "on_each_pair's_order": {"agree": 1, "disagree": 0}, "mean_difference": 5.45, "mean_absolute_difference_as_percent_of_the_mean_size": 14.7, "mean_absolute_difference_in_changes_between_members_as_percent_of_their_mean_size": 32.2}, "r²SCAN-D4 against ωB97M-V": {"on_each_member's_sign": {"agree": 2, "disagree": 0}, "on_each_pair's_order": {"agree": 1, "disagree": 0}, "mean_difference": 0.25, "mean_absolute_difference_as_percent_of_the_mean_size": 11.4, "mean_absolute_difference_in_changes_between_members_as_percent_of_their_mean_size": 49.7}, "LC-ωPBE-D3(BJ) against ωB97M-V": {"on_each_member's_sign": {"agree": 2, "disagree": 0}, "on_each_pair's_order": {"agree": 1, "disagree": 0}, "mean_difference": -0.5, "mean_absolute_difference_as_percent_of_the_mean_size": 7.8, "mean_absolute_difference_in_changes_between_members_as_percent_of_their_mean_size": 33.9}, "CCSD(T) against ωB97M-V": {"on_each_member's_sign": {"agree": 2, "disagree": 0}, "on_each_pair's_order": {"agree": 1, "disagree": 0}, "mean_difference": 2.95, "mean_absolute_difference_as_percent_of_the_mean_size": 7.9, "mean_absolute_difference_in_changes_between_members_as_percent_of_their_mean_size": 28.7}, "ωB97M-V in C-PCM against ωB97M-V": {"on_each_member's_sign": {"agree": 2, "disagree": 0}, "on_each_pair's_order": {"agree": 1, "disagree": 0}, "mean_difference": -0.45, "mean_absolute_difference_as_percent_of_the_mean_size": 3.4, "mean_absolute_difference_in_changes_between_members_as_percent_of_their_mean_size": 14.6}}}, {"quantity": "the path's highest free energy above the separate reactants at 25 °C, in kJ/mol", "methods_and_checks": ["Each cluster is a free molecule, whose name gives the bond that breaks after a dash, or as atoms 1 and 2 of its SMILES, and one step's rate isn't a film's etch rate. The functionals' values are def2-TZVPD single points by PySCF 2.15.1, in SMD water unless another continuum is named, on B3LYP-D4's structures, which a learned potential proposed, and with B3LYP-D4's vibrations. Any CCSD(T) is Psi4 1.11's DLPNO, with MP2's correction to the basis limit and ωB97M-V's solvation. The separate reactants are the cluster alone, and the etchant with its waters, each at 1 mol/L but for water, which is pure. Every method's barrier is along the path whose top is the lowest found by ωB97M-V, though it may start from a minimum beside that path, and every method's highest free energy is on that same path, which needn't be the lowest by the other methods. These calculations missed their check against measurements. ωB97M-V's barriers are 13 kJ/mol (17%) off on average for molecules in water, and order 49 of 53 clearly different pairs rightly, but its differences are about as far off as the measured ones are large. Against films' etch rates it's 27 kJ/mol (30%) off for Si, Ge and their compounds, and 44 (54%) too low for metals' oxides. It orders only 24 of 35 clear pairs of films rightly, and wrongly makes nitride faster than silica in dilute HF, and Ge slower than Si in H₂O₂."], "members": [{"member": "HF", "ωB97M-V": 24.1, "PBE0-D3(BJ)": 16.5, "r²SCAN-D4": 14.3, "LC-ωPBE-D3(BJ)": 26.4, "CCSD(T)": 26.3, "ωB97M-V in C-PCM": 22.4}, {"member": "F⁻", "ωB97M-V": 24.0, "PBE0-D3(BJ)": 15.2, "r²SCAN-D4": 9.3, "LC-ωPBE-D3(BJ)": 28.8, "CCSD(T)": 26.4, "ωB97M-V in C-PCM": 9.9}], "agreement": {"margin": 4.0, "all methods": {"on_each_member's_sign": {"agree": 2, "disagree": 0}, "on_each_pair's_order": {"agree": 0, "disagree": 0, "too_close_to_tell": 1}}, "PBE0-D3(BJ) against ωB97M-V": {"on_each_member's_sign": {"agree": 2, "disagree": 0}, "on_each_pair's_order": {"agree": 0, "disagree": 0, "too_close_to_tell": 1}, "mean_difference": -8.2, "mean_absolute_difference_as_percent_of_the_mean_size": 34.1, "mean_absolute_difference_in_changes_between_members_as_percent_of_their_mean_size": null}, "r²SCAN-D4 against ωB97M-V": {"on_each_member's_sign": {"agree": 2, "disagree": 0}, "on_each_pair's_order": {"agree": 0, "disagree": 0, "too_close_to_tell": 1}, "mean_difference": -12.2, "mean_absolute_difference_as_percent_of_the_mean_size": 50.9, "mean_absolute_difference_in_changes_between_members_as_percent_of_their_mean_size": null}, "LC-ωPBE-D3(BJ) against ωB97M-V": {"on_each_member's_sign": {"agree": 2, "disagree": 0}, "on_each_pair's_order": {"agree": 0, "disagree": 0, "too_close_to_tell": 1}, "mean_difference": 3.55, "mean_absolute_difference_as_percent_of_the_mean_size": 14.8, "mean_absolute_difference_in_changes_between_members_as_percent_of_their_mean_size": null}, "CCSD(T) against ωB97M-V": {"on_each_member's_sign": {"agree": 2, "disagree": 0}, "on_each_pair's_order": {"agree": 0, "disagree": 0, "too_close_to_tell": 1}, "mean_difference": 2.3, "mean_absolute_difference_as_percent_of_the_mean_size": 9.6, "mean_absolute_difference_in_changes_between_members_as_percent_of_their_mean_size": null}, "ωB97M-V in C-PCM against ωB97M-V": {"on_each_member's_sign": {"agree": 2, "disagree": 0}, "on_each_pair's_order": {"agree": 0, "disagree": 0, "too_close_to_tell": 1}, "mean_difference": -7.9, "mean_absolute_difference_as_percent_of_the_mean_size": 32.8, "mean_absolute_difference_in_changes_between_members_as_percent_of_their_mean_size": null}}}]}